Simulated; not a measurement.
{"material": "Cmc2₁ Bi₂SiO₅(100) on I4/mmm K₂HgO₂(001)", "family": "junctions of semiconductors and insulators", "design": {"substrate": "K2HgO2", "film": "Bi2SiO5", "fit": 1}, "method": "One abrupt interface between two stoichiometric slabs in vacuum, at 0 K, with the film strained to the substrate. Indices are on the axes of each space group's standard setting. Each crystal was relaxed beforehand in r²SCAN+rVV10 in VASP. The learned potential PET-MAD ranked its faces and endings, and with D3 chose the arrangement, and but for magnetic metals and some other magnets set the film's thinning and inner displacements and each slab's far face, which DFT holds as they are. r²SCAN+rVV10 in our DFT code (PAW, 480 eV, dipole correction) relaxed up to 6 Å on each side of the interface, and the same atoms of each slab alone, for up to three pairs of endings. The values are those of the pair with the highest work of separation less the cost of its two cuts, which is the potential's less what the bare slabs gain in DFT. That pair's bare film is then compared, by its shape, with a table, made once beforehand, of the substrates that this library's calculations relaxed for the same cut of its face. Here the most like of them lies clearly above the lowest in a cell that tiles this one, of those with no more paired anions. So the film is also started from that lowest slab, strained to fit, and relaxed and run in the same way as the search's. It ends 0.07 J/m² lower, so the work of separation, the film's bare levels and the dipole are that film's. The field that carries the film's band edges to the interface in the joined cell is still fitted with the search's own film. Band edges are those of the unstrained bulk crystals in HSE06, plus any spin–orbit shift, lined up by the atoms' potentials in each slab's middle, and followed to the interface along any field there. The spin–orbit shifts of Bi₂SiO₅ are HSE06's own, on that build. They're how far the whole zone's edges move, against the mean potential, when the coupling is turned on. The spin–orbit shifts of K₂HgO₂ are from r²SCAN in VASP.", "check_against_measurements": {"summary": "The valence offsets were compared with published measurements on 103 pairs, whatever face was measured, and the conduction offsets on 40, many of them derived from measured gaps. They were 0.91 and 0.93 eV off (root mean square). Half of the valence offsets were within 0.38 eV, but 19 missed by over 1 eV, and the worst by 3.9 eV. Sorted afterwards, those with a face that is said to be made neutral by a partly filled plane, or with a warning of a field, did no better than predicting no change, and those with a gap of over 6 eV were about 1.2 eV off. The work and the dipole are unchecked. About a fifth of the library was added after this comparison: most of its magnets, ordered alloys and semimetals, every crystal of over 24 atoms, and those with Pr, Nd or a noble gas.", "properties": {"valence offset": {"bar": "missed, with a mean error in a change of 0.92 eV, against a bar of 0.35 and 1.76 for predicting no change", "least_change_taken_as_resolved": "0.95 eV"}, "conduction offset": {"bar": "missed, with a mean error in a change of 0.70 eV, against a bar of 0.35 and 1.42 for predicting no change", "least_change_taken_as_resolved": "0.95 eV"}}}, "known_limit": "Our DFT code often warns that a k-mesh, which is shifted off Γ, lacks the crystal's symmetry. For 107 bulk crystals with that warning, the HSE06 gaps were within 0.1 eV of VASP's. Its effect on the slabs is untested.", "warnings": ["Nothing tests how far the two crystals would react in time, or whether this interface could be grown. Other faces, endings or oxygen contents can give very different values."], "caution": "Some of these results are doubtful; see the notes after them.", "substrate": {"formula": "K2HgO2", "space_group": "I4/mmm", "lattice_lengths_A": [3.856, 3.856, 13.988], "face": "(001)", "cells_in_the_ending": 1, "outer_planes_before_relaxing": "K, O at 0.4 Å, Hg at 2.4 Å", "on_the_relaxed_bare_face": "each element's outermost atom lies at a depth of 0.0 Å for K, 0.4 Å for O and 2.4 Å for Hg", "hse06_gap_eV": 3.28, "r2scan_rvv10_gap_without_spin_orbit_coupling_eV": 2.36, "spin_orbit_coupling_included": true, "bare_ionisation_energy_eV": 3.84, "bare_electron_affinity_eV": 0.56}, "film": {"formula": "Bi2SiO5", "space_group": "Cmc2_1", "lattice_lengths_A": [15.134, 5.467, 5.31], "face": "(100)", "cells_in_the_ending": 1, "outer_planes_before_relaxing": "O₂, Bi₂ at 1.3 Å, O₂ at 2.4 Å (the cut goes through a plane of O₄, and leaves it partly filled, with O₂)", "on_the_relaxed_bare_face": "each element's outermost atom lies at a depth of 0.0 Å for O, 0.4 Å for Bi and 3.7 Å for Si", "note": "The lattice lengths are the unstrained crystal's, and the bare levels the strained film's.", "hse06_gap_eV": 3.65, "r2scan_rvv10_gap_without_spin_orbit_coupling_eV": 3.26, "spin_orbit_coupling_included": true, "bare_ionisation_energy_eV": null, "bare_electron_affinity_eV": null}, "fit": "1 cell of Bi₂SiO₅(100) on 2 of K₂HgO₂(001), with [010] along [1-10], in 29.7 Å² and 78 atoms; the film is strained by +2.7% and −0.2% in the plane and −0.5% along its normal", "values": {"valence_offset_eV": -2.83, "conduction_offset_eV": -2.46, "work_of_separation_J_per_m2": null, "shortest_distance_across_A": 2.64, "interface_dipole_eV": null, "alignment": "staggered (type II), with the lower conduction edge in Bi₂SiO₅ and the higher valence edge in K₂HgO₂"}, "standard_errors": {}, "definitions": {"valence_offset_eV": "The film's valence edge less the substrate's.", "conduction_offset_eV": "The film's conduction edge less the substrate's.", "work_of_separation_J_per_m2": "The energy to part the interface into two relaxed slabs, with the film still strained.", "shortest_distance_across_A": "The shortest distance between an atom of the substrate and one of the film.", "interface_dipole_eV": "How far joining raises the film's levels against the substrate's, from where a common vacuum level puts them."}, "search": ["K₂HgO₂ ends, before relaxing and in one cell of its face, in K, O at 0.4 Å, Hg at 2.4 Å", "Bi₂SiO₅ ends, before relaxing and in one cell of its face, in O₂, Bi₂ at 1.3 Å, O₂ at 2.4 Å (the cut goes through a plane of O₄, and leaves it partly filled, with O₂)"], "other_endings": [], "bonding": "shortest distance across 2.64 Å (O–K, the film's atom first); contacts within 1.17 times their covalent radii and 0.7 Å of both atoms' shortest: O–K 6.7 per nm² at 2.64 Å", "structure": {"cell_A": [[3.856, 3.856, 0.0], [-3.856, 3.856, 0.0], [0.0, 0.0, 57.6]], "symbols": "K O Hg O K K O Hg O K K O Hg O K K O Hg O K K O Hg O K K O Hg O K O O Bi Bi O O Si Si O O O O Bi Bi O O O O Bi Bi O O Si Si O O O O Bi Bi O O O O Bi Bi O O Si Si O O O O Bi Bi O O", "substrate_atoms": 30, "positions_from_the_learned_potential_A": [[-1.92, 5.79, 7.06], [-3.85, 3.86, 7.48], [-3.85, 3.86, 9.46], [3.85, 3.86, 11.43], [-1.93, 5.78, 11.81], [0.0, 0.0, 14.05], [1.93, 1.93, 14.44], [-1.93, 5.78, 16.43], [1.93, 1.93, 18.42], [0.0, 0.0, 18.81], [-1.93, 5.78, 21.05], [3.85, 3.86, 21.39], [-0.03, 7.68, 23.38], [-0.04, 7.66, 25.33], [-1.99, 5.7, 25.86], [-1.92, 1.93, 7.06], [0.01, 3.86, 7.48], [0.0, 3.86, 9.46], [-0.01, 3.86, 11.43], [-1.93, 1.93, 11.81], [0.0, 3.86, 14.05], [1.93, 5.78, 14.44], [1.93, 5.78, 16.43], [-1.93, 1.93, 18.42], [0.0, 3.86, 18.81], [1.93, 5.78, 21.05], [0.0, 3.86, 21.39], [0.03, 3.88, 23.37], [0.05, 3.89, 25.33], [-1.85, 1.98, 25.85], [-2.01, 3.3, 50.54], [0.54, 2.0, 50.54], [0.28, 0.28, 49.49], [-0.29, 3.57, 49.49], [-1.09, 2.04, 48.11], [-2.04, 4.94, 48.11], [-1.39, 5.82, 46.93], [1.89, 5.24, 46.93], [2.04, 3.57, 47.09], [0.28, 5.66, 47.09], [-1.8, 5.31, 45.46], [-1.47, 1.79, 45.45], [-0.13, 3.74, 44.42], [0.12, 0.13, 44.42], [0.13, 1.88, 43.15], [-1.89, 3.72, 43.15], [0.04, 5.65, 43.13], [2.06, 3.81, 43.13], [2.05, 2.06, 41.86], [1.79, 5.67, 41.86], [0.59, 3.83, 40.76], [0.02, 7.11, 40.76], [-3.34, 3.91, 39.38], [-0.06, 3.33, 39.37], [0.1, 1.66, 39.38], [-1.67, 3.75, 39.38], [0.02, 7.11, 37.99], [0.59, 3.83, 37.99], [1.79, 5.67, 36.89], [2.04, 2.06, 36.89], [2.06, 3.81, 35.62], [0.04, 5.65, 35.62], [-1.89, 3.72, 35.6], [0.13, 1.88, 35.6], [0.12, 0.13, 34.33], [-0.13, 3.74, 34.33], [-1.5, 1.79, 33.25], [-1.8, 5.34, 33.25], [-1.4, 5.84, 31.78], [1.87, 5.25, 31.78], [2.03, 3.58, 31.58], [0.26, 5.68, 31.58], [-2.04, 4.94, 30.59], [-1.09, 2.03, 30.59], [-0.29, 3.6, 29.27], [0.25, 0.28, 29.26], [0.48, 2.0, 28.2], [-2.0, 3.37, 28.2]], "relaxed_positions_A": [[-1.92, 5.79, 7.06], [-3.85, 3.86, 7.48], [-3.85, 3.86, 9.46], [3.85, 3.86, 11.43], [-1.93, 5.78, 11.81], [0.0, 0.0, 14.05], [1.93, 1.93, 14.44], [-1.93, 5.78, 16.43], [1.93, 1.93, 18.42], [0.0, 0.0, 18.81], [-1.93, 5.78, 21.05], [3.85, 3.85, 21.47], [-0.05, 7.68, 23.45], [-0.05, 7.67, 25.42], [-1.97, 5.73, 25.72], [-1.92, 1.93, 7.06], [0.01, 3.86, 7.48], [0.0, 3.86, 9.46], [-0.01, 3.86, 11.43], [-1.93, 1.93, 11.81], [0.0, 3.86, 14.05], [1.93, 5.78, 14.44], [1.93, 5.78, 16.43], [-1.93, 1.93, 18.42], [0.0, 3.86, 18.81], [1.93, 5.78, 21.05], [0.01, 3.86, 21.47], [0.03, 3.91, 23.44], [0.04, 3.9, 25.42], [-1.88, 1.97, 25.72], [-2.0, 3.29, 50.24], [0.56, 1.99, 50.24], [0.3, 0.27, 49.19], [-0.27, 3.56, 49.2], [-1.07, 2.02, 47.82], [-2.02, 4.92, 47.82], [-1.38, 5.81, 46.63], [1.9, 5.23, 46.63], [2.06, 3.56, 46.8], [0.29, 5.65, 46.8], [-1.79, 5.3, 45.16], [-1.45, 1.78, 45.16], [-0.12, 3.73, 44.12], [0.13, 0.12, 44.12], [0.15, 1.87, 42.85], [-1.87, 3.7, 42.85], [0.05, 5.63, 42.84], [2.08, 3.8, 42.84], [2.06, 2.05, 41.57], [1.81, 5.66, 41.57], [0.61, 3.82, 40.46], [0.04, 7.09, 40.46], [-3.32, 3.89, 39.08], [-0.04, 3.32, 39.08], [0.11, 1.65, 39.08], [-1.65, 3.74, 39.08], [0.04, 7.09, 37.7], [0.6, 3.81, 37.69], [1.81, 5.65, 36.59], [2.06, 2.05, 36.59], [2.08, 3.8, 35.32], [0.05, 5.63, 35.32], [-1.87, 3.7, 35.31], [0.15, 1.87, 35.31], [0.13, 0.12, 34.03], [-0.12, 3.73, 34.04], [-1.49, 1.78, 33.03], [-1.79, 5.34, 33.03], [-1.4, 5.81, 31.54], [1.89, 5.25, 31.54], [2.05, 3.57, 31.36], [0.27, 5.65, 31.36], [-2.05, 4.9, 30.38], [-1.05, 2.04, 30.38], [-0.29, 3.64, 28.97], [0.21, 0.29, 28.96], [0.58, 2.03, 28.01], [-2.04, 3.27, 28.01]], "largest_force_eV_per_A": 0.049}, "notes_on_the_results": {"warnings": ["Bi₂SiO₅'s bare levels, and so the dipole, are those of its partly filled plane, and may be far from a real surface's. So may the line-up, where the crystals hardly bond.", "Alone, the slab of Bi₂SiO₅ has rearranged, moving an atom of Bi by 2.3 Å. Its bare levels are that slab's, and the work is measured against it.", "The joined cell is the search's own, and wasn't started again from the lower bare film, so it may not be the lowest. A lower one would have a higher work, and could have another line-up and dipole.", "The comparison with measurements had each search's own bare slabs and joined cell, so it doesn't test a work that is found this way.", "The comparison with measurements had no search of the whole zone, and took every spin–orbit shift from r²SCAN, so it doesn't test how the edges of Bi₂SiO₅ are found here."], "why_null": "Values of bare_ionisation_energy_eV, bare_electron_affinity_eV, work_of_separation_J_per_m2 and interface_dipole_eV that aren't known to be sound are left out."}, "run_times": ["structure search with the learned potential PET-MAD and D3 (78 atoms): 250 s on 16 vCPUs (AMD EPYC).", "r²SCAN+rVV10 potentials and edges of a bulk crystal in our DFT code, 2 runs (5 to 16 atoms): 6 to 7 s each on 16 vCPUs (AMD EPYC).", "HSE06 band edges of a bulk crystal in our DFT code, 2 runs (5 to 16 atoms): 10 to 21 s each on 16 vCPUs (AMD EPYC).", "r²SCAN+rVV10 relaxation of a slab in our DFT code, 3 runs (30 to 78 atoms): 33 to 1,052 s each on 16 vCPUs (Intel Xeon).", "r²SCAN+rVV10 single point of a slab in our DFT code, 3 runs (30 to 78 atoms): 10 to 85 s each on 16 vCPUs (AMD EPYC, Intel Xeon).", "r²SCAN+rVV10 relaxation of the film that starts from the table's slab in our DFT code (48 atoms): 194 s on 16 vCPUs (Intel Xeon).", "r²SCAN+rVV10 single point of the film that starts from the table's slab in our DFT code (48 atoms): 37 s on 16 vCPUs (Intel Xeon).", "HSE06 band edges of K₂HgO₂, at listed points and over the zone, in our DFT code (5 atoms): 9 s on 16 vCPUs (AMD EPYC).", "HSE06 band edges of Bi₂SiO₅, at listed points and over the zone, in our DFT code (16 atoms): 19 s on 16 vCPUs (AMD EPYC).", "HSE06 band edges of Bi₂SiO₅ over the zone, without and with spin–orbit coupling, each started from r²SCAN, in our DFT code (16 atoms): 125 s on 16 vCPUs (Intel Xeon)."]}